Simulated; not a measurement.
{"material": "C2/m AlNbO₄(001) on P-3m1 Ge₂Sb₂Te₅(0001)", "family": "junctions of semiconductors and insulators", "design": {"substrate": "Ge2Sb2Te5", "film": "AlNbO4", "fit": 1}, "method": "One abrupt interface between two stoichiometric slabs in vacuum, at 0 K, with the film strained to the substrate. Indices are on the axes of each space group's standard setting. Each crystal was relaxed beforehand in r²SCAN+rVV10 in VASP. The learned potential PET-MAD ranked its faces and endings, and with D3 chose the arrangement, and but for magnetic metals and some other magnets set the film's thinning and inner displacements and each slab's far face, which DFT holds as they are. r²SCAN+rVV10 in our DFT code (PAW, 480 eV, dipole correction) relaxed up to 6 Å on each side of the interface, and the same atoms of each slab alone, for up to three pairs of endings. The values are those of the pair with the highest work of separation less the cost of its two cuts, which is the potential's less what the bare slabs gain in DFT. Band edges are those of the unstrained bulk crystals in HSE06, plus any spin–orbit shift from r²SCAN in VASP, lined up by the atoms' potentials in each slab's middle, and followed to the interface along any field there.", "check_against_measurements": {"summary": "The valence offsets were compared with published measurements on 103 pairs, whatever face was measured, and the conduction offsets on 40, many of them derived from measured gaps. They were 0.91 and 0.93 eV off (root mean square). Half of the valence offsets were within 0.38 eV, but 19 missed by over 1 eV, and the worst by 3.9 eV. Sorted afterwards, those with a face that is said to be made neutral by a partly filled plane, or with a warning of a field, did no better than predicting no change, and those with a gap of over 6 eV were about 1.2 eV off. The work and the dipole are unchecked. About a fifth of the library was added after this comparison: most of its magnets, ordered alloys and semimetals, every crystal of over 24 atoms, and those with Pr, Nd or a noble gas.", "properties": {"valence offset": {"bar": "missed, with a mean error in a change of 0.92 eV, against a bar of 0.35 and 1.76 for predicting no change", "least_change_taken_as_resolved": "0.95 eV"}, "conduction offset": {"bar": "missed, with a mean error in a change of 0.70 eV, against a bar of 0.35 and 1.42 for predicting no change", "least_change_taken_as_resolved": "0.95 eV"}}}, "known_limit": "Our DFT code often warns that a k-mesh, which is shifted off Γ, lacks the crystal's symmetry. For 107 bulk crystals with that warning, the HSE06 gaps were within 0.1 eV of VASP's. Its effect on the slabs is untested.", "warnings": ["Spin–orbit coupling may close or invert Ge₂Sb₂Te₅'s gap, which these edges don't allow for, so they may be out by a few tenths of an eV.", "Ge₂Sb₂Te₅ is a small ordered cell, which stands for a crystal whose mixed atoms are usually disordered. Its gap and band edges may differ from a random one's by a few tenths of an eV.", "Nothing tests how far the two crystals would react in time, or whether this interface could be grown. Other faces, endings or oxygen contents can give very different values."], "substrate": {"formula": "Ge2Sb2Te5", "space_group": "P-3m1", "lattice_lengths_A": [4.243, 4.243, 17.33], "face": "(0001)", "cells_in_the_ending": 1, "outer_planes_before_relaxing": "Te, Sb at 1.7 Å", "on_the_relaxed_bare_face": "each element's outermost atom lies at a depth of 0.0 Å for Te, 1.7 Å for Sb and 5.4 Å for Ge", "hse06_gap_eV": 0.33, "r2scan_rvv10_gap_without_spin_orbit_coupling_eV": 0.37, "spin_orbit_coupling_included": true, "bare_ionisation_energy_eV": 4.66, "bare_electron_affinity_eV": 4.32}, "film": {"formula": "AlNbO4", "space_group": "C2/m", "lattice_lengths_A": [12.107, 3.755, 6.469], "face": "(001)", "cells_in_the_ending": 1, "outer_planes_before_relaxing": "AlO₂, NbO at 0.5 Å, O at 2.1 Å, O at 2.4 Å", "on_the_relaxed_bare_face": "each element's outermost atom lies at a depth of 0.0 Å for O, 0.5 Å for Al and 0.7 Å for Nb", "note": "The lattice lengths are the unstrained crystal's, and the bare levels the strained film's.", "hse06_gap_eV": 5.12, "r2scan_rvv10_gap_without_spin_orbit_coupling_eV": 4.04, "spin_orbit_coupling_included": true, "bare_ionisation_energy_eV": 8.54, "bare_electron_affinity_eV": 3.43}, "fit": "4 cells of AlNbO₄(001) on 6 of Ge₂Sb₂Te₅(0001), with [130] along [11-20], in 93.6 Å² and 252 atoms; the film is strained by +2.7% and +0.2% in the plane and −0.6% along its normal", "values": {"valence_offset_eV": -3.64, "conduction_offset_eV": 1.15, "work_of_separation_J_per_m2": 0.26, "shortest_distance_across_A": 3.35, "interface_dipole_eV": 0.25, "alignment": "straddling (type I), with the lower conduction edge in Ge₂Sb₂Te₅ and the higher valence edge in Ge₂Sb₂Te₅"}, "standard_errors": {}, "definitions": {"valence_offset_eV": "The film's valence edge less the substrate's.", "conduction_offset_eV": "The film's conduction edge less the substrate's.", "work_of_separation_J_per_m2": "The energy to part the interface into two relaxed slabs, with the film still strained.", "shortest_distance_across_A": "The shortest distance between an atom of the substrate and one of the film.", "interface_dipole_eV": "How far joining raises the film's levels against the substrate's, from where a common vacuum level puts them."}, "search": ["the learned potential PET-MAD, with D3's dispersion, relaxed 32 placings, and has a work of separation of 0.22 J/m² for this one", "Ge₂Sb₂Te₅ ends, before relaxing and in one cell of its face, in Te, Sb at 1.7 Å", "AlNbO₄ ends, before relaxing and in one cell of its face, in AlO₂, NbO at 0.5 Å, O at 2.1 Å, O at 2.4 Å"], "other_endings": [], "bonding": "shortest distance across 3.35 Å (O–Te, the film's atom first); contacts within 1.17 times their covalent radii and 0.7 Å of both atoms' shortest: none", "structure": {"cell_A": [[-8.487, 0.0, 0.0], [2.122, -11.024, 0.0], [0.0, 0.0, 64.8]], "symbols": "Te Sb Te Ge Te Ge Te Sb Te Te Sb Te Ge Te Ge Te Sb Te Te Sb Te Ge Te Ge Te Sb Te Te Sb Te Ge Te Ge Te Sb Te Te Sb Te Ge Te Ge Te Sb Te Te Sb Te Ge Te Ge Te Sb Te Te Sb Te Ge Te Ge Te Sb Te Te Sb Te Ge Te Ge Te Sb Te Te Sb Te Ge Te Ge Te Sb Te Te Sb Te Ge Te Ge Te Sb Te Te Sb Te Ge Te Ge Te Sb Te Te Sb Te Ge Te Ge Te Sb Te O O Al O Nb O O Nb O Al O O O O Al O Nb O O Nb O Al O O O O Al O Nb O O Nb O Al O O O O Al O Nb O O Nb O Al O O O O Al O Nb O O Nb O Al O O O O Al O Nb O O Nb O Al O O O O Al O Nb O O Nb O Al O O O O Al O Nb O O Nb O Al O O O O Al O Nb O O Nb O Al O O O O Al O Nb O O Nb O Al O O O O Al O Nb O O Nb O Al O O O O Al O Nb O O Nb O Al O O", "substrate_atoms": 108, "positions_from_the_learned_potential_A": [[-2.12, -6.12, 6.68], [-4.24, -7.35, 8.39], [-4.24, -4.9, 10.4], [-2.12, -6.12, 12.06], [-4.24, -7.35, 13.78], [-4.24, -4.9, 15.5], [-2.12, -6.12, 17.16], [-4.24, -7.35, 19.19], [-4.24, -4.9, 20.89], [-2.12, -6.12, 24.0], [-4.24, -7.35, 25.71], [-4.24, -4.9, 27.74], [-2.12, -6.12, 29.4], [-4.24, -7.35, 31.11], [-4.24, -4.9, 32.83], [-2.12, -6.12, 34.48], [-4.26, -7.36, 36.49], [-4.25, -4.9, 38.18], [-4.24, -2.45, 6.68], [-6.36, -3.67, 8.39], [-6.36, -1.22, 10.4], [-4.24, -2.45, 12.06], [-6.36, -3.67, 13.78], [-6.36, -1.22, 15.5], [-4.24, -2.45, 17.16], [-6.36, -3.67, 19.19], [-6.36, -1.22, 20.89], [-4.24, -2.45, 24.0], [-6.36, -3.67, 25.71], [-6.36, -1.22, 27.74], [-4.24, -2.45, 29.4], [-6.36, -3.67, 31.11], [-6.36, -1.22, 32.83], [-4.26, -2.45, 34.47], [-6.37, -3.68, 36.51], [-6.34, -1.22, 38.19], [-6.36, -6.12, 6.68], [0.01, -7.35, 8.39], [0.0, -4.9, 10.4], [-6.36, -6.12, 12.06], [-0.0, -7.35, 13.78], [-0.0, -4.9, 15.5], [-6.36, -6.12, 17.16], [-0.0, -7.35, 19.19], [-0.0, -4.9, 20.89], [-6.36, -6.12, 24.0], [-0.0, -7.35, 25.71], [-0.0, -4.9, 27.74], [-6.36, -6.12, 29.4], [-0.0, -7.35, 31.11], [-0.0, -4.9, 32.83], [-6.36, -6.12, 34.48], [-0.02, -7.33, 36.52], [-0.04, -4.87, 38.21], [0.0, -2.45, 6.68], [-2.12, -3.67, 8.39], [-2.12, -1.22, 10.4], [-0.0, -2.45, 12.06], [-2.12, -3.67, 13.78], [-2.12, -1.22, 15.5], [-0.0, -2.45, 17.16], [-2.12, -3.67, 19.19], [-2.12, -1.22, 20.89], [-0.0, -2.45, 24.0], [-2.12, -3.67, 25.71], [-2.12, -1.22, 27.74], [-0.0, -2.45, 29.4], [-2.12, -3.67, 31.11], [-2.12, -1.22, 32.83], [-0.01, -2.45, 34.48], [-2.12, -3.67, 36.5], [-2.16, -1.21, 38.21], [0.0, -9.8, 6.68], [-2.12, -11.02, 8.39], [-2.12, -8.57, 10.4], [-0.0, -9.8, 12.06], [-4.24, -0.0, 13.78], [-2.12, -8.57, 15.5], [-0.0, -9.8, 17.16], [-4.24, -0.0, 19.19], [-2.12, -8.57, 20.89], [-0.0, -9.8, 24.0], [-4.24, -0.0, 25.71], [-2.12, -8.57, 27.74], [-0.0, -9.8, 29.4], [-4.24, -0.0, 31.11], [-2.12, -8.57, 32.83], [0.01, -9.79, 34.48], [-4.23, -0.0, 36.49], [-2.13, -8.58, 38.19], [-4.24, -9.8, 6.68], [-6.36, -11.02, 8.39], [-6.36, -8.57, 10.4], [-4.24, -9.8, 12.06], [0.0, 0.0, 13.78], [-6.36, -8.57, 15.5], [-4.24, -9.8, 17.16], [0.0, 0.0, 19.19], [-6.36, -8.57, 20.89], [-4.24, -9.8, 24.0], [0.0, 0.0, 25.71], [-6.36, -8.57, 27.74], [-4.24, -9.8, 29.4], [0.0, 0.0, 31.11], [-6.36, -8.57, 32.83], [-4.25, -9.8, 34.48], [2.1, -11.02, 36.53], [-6.36, -8.58, 38.21], [-1.79, -7.98, 58.12], [1.22, -7.84, 58.01], [-0.44, -6.76, 57.76], [1.01, -5.39, 57.87], [-3.11, -9.16, 57.51], [-0.5, -6.84, 55.98], [-3.03, -9.08, 55.72], [-0.41, -6.75, 54.19], [1.29, -7.77, 54.01], [-3.13, -9.18, 53.87], [-7.37, -5.29, 53.65], [-1.77, -7.93, 53.64], [-0.32, -6.64, 51.94], [-3.2, -9.25, 51.92], [-7.44, -5.38, 51.71], [-0.71, -9.53, 51.53], [-1.67, -7.79, 51.34], [0.95, -5.5, 49.89], [-1.56, -7.7, 49.55], [-7.44, -5.4, 48.1], [-3.08, -9.18, 47.91], [-1.66, -7.83, 47.73], [-0.6, -9.46, 47.52], [-0.3, -6.56, 47.51], [-7.33, -5.27, 45.8], [-1.74, -7.91, 45.79], [-0.66, -9.52, 45.58], [0.75, -8.18, 45.42], [-0.2, -6.44, 45.26], [-0.77, -9.64, 43.72], [-0.12, -6.35, 43.47], [-0.69, -9.56, 41.94], [-1.63, -7.81, 41.6], [-0.18, -6.45, 41.7], [0.81, -8.11, 41.43], [-2.0, -10.73, 41.31], [-4.44, -5.23, 58.12], [-1.43, -5.08, 58.01], [-3.09, -4.0, 57.76], [-1.64, -2.63, 57.87], [-5.77, -6.4, 57.51], [-3.15, -4.08, 55.98], [-5.68, -6.32, 55.72], [-3.07, -4.0, 54.19], [-1.37, -5.01, 54.01], [-5.78, -6.43, 53.87], [-1.53, -2.54, 53.65], [-4.42, -5.17, 53.64], [-2.97, -3.89, 51.94], [-5.85, -6.5, 51.92], [-1.6, -2.62, 51.71], [-3.36, -6.77, 51.53], [-4.32, -5.04, 51.34], [-1.71, -2.74, 49.89], [-4.21, -4.94, 49.55], [-1.6, -2.65, 48.1], [-5.74, -6.42, 47.91], [-4.32, -5.07, 47.73], [-3.25, -6.7, 47.52], [-2.95, -3.81, 47.51], [-1.5, -2.51, 45.8], [-4.39, -5.15, 45.79], [-3.32, -6.77, 45.58], [-1.9, -5.43, 45.43], [-2.85, -3.69, 45.26], [-3.42, -6.88, 43.73], [-2.77, -3.6, 43.47], [-3.34, -6.81, 41.95], [-4.28, -5.06, 41.62], [-2.83, -3.69, 41.69], [-1.84, -5.37, 41.41], [-4.65, -7.97, 41.32], [-7.1, -2.47, 58.12], [-4.09, -2.32, 58.01], [-5.74, -1.24, 57.76], [-2.17, -10.9, 57.87], [0.07, -3.64, 57.51], [-5.8, -1.33, 55.98], [0.15, -3.57, 55.72], [-5.72, -1.24, 54.19], [-4.02, -2.26, 54.01], [0.05, -3.67, 53.87], [-2.06, -10.81, 53.65], [-7.07, -2.42, 53.64], [-5.62, -1.13, 51.94], [-0.02, -3.74, 51.92], [-2.13, -10.89, 51.71], [-6.02, -4.01, 51.53], [-6.98, -2.28, 51.34], [-2.24, -11.01, 49.89], [-6.86, -2.19, 49.55], [-2.13, -10.92, 48.1], [0.1, -3.67, 47.91], [-6.97, -2.32, 47.73], [-5.9, -3.94, 47.52], [-5.6, -1.05, 47.51], [-2.03, -10.78, 45.79], [-7.04, -2.39, 45.79], [-5.97, -4.01, 45.58], [-4.55, -2.67, 45.43], [-5.5, -0.93, 45.24], [-6.08, -4.11, 43.73], [-5.42, -0.86, 43.45], [-5.98, -4.04, 41.95], [-6.94, -2.31, 41.58], [-5.48, -0.94, 41.67], [-4.48, -2.61, 41.41], [-7.3, -5.23, 41.34], [0.86, -10.74, 58.12], [-4.62, -10.59, 58.01], [-6.27, -9.51, 57.76], [-4.82, -8.14, 57.87], [-2.58, -0.89, 57.51], [-6.33, -9.6, 55.98], [-2.5, -0.81, 55.72], [-6.25, -9.51, 54.19], [-4.55, -10.53, 54.01], [-2.6, -0.92, 53.87], [-4.71, -8.05, 53.65], [0.88, -10.69, 53.64], [-6.15, -9.4, 51.94], [-2.67, -0.98, 51.92], [-4.79, -8.13, 51.71], [-0.18, -1.26, 51.53], [0.98, -10.55, 51.34], [-4.89, -8.26, 49.89], [1.09, -10.46, 49.55], [-4.78, -8.16, 48.1], [-2.55, -0.91, 47.91], [0.99, -10.58, 47.73], [-0.07, -1.19, 47.52], [-6.13, -9.32, 47.51], [-4.68, -8.02, 45.79], [0.92, -10.66, 45.79], [-0.13, -1.25, 45.58], [-5.08, -10.94, 45.42], [-6.04, -9.2, 45.25], [-0.24, -1.36, 43.72], [-5.96, -9.12, 43.46], [-0.15, -1.29, 41.94], [1.02, -10.57, 41.56], [-6.01, -9.2, 41.67], [-5.02, -10.88, 41.43], [-1.46, -2.47, 41.32]], "relaxed_positions_A": [[-2.12, -6.12, 6.68], [-4.24, -7.35, 8.39], [-4.24, -4.9, 10.4], [-2.12, -6.12, 12.06], [-4.24, -7.35, 13.78], [-4.24, -4.9, 15.5], [-2.12, -6.12, 17.16], [-4.24, -7.35, 19.19], [-4.24, -4.9, 20.89], [-2.12, -6.12, 24.0], [-4.24, -7.35, 25.71], [-4.24, -4.9, 27.74], [-2.12, -6.12, 29.4], [-4.24, -7.35, 31.11], [-4.24, -4.9, 32.83], [-2.11, -6.14, 34.52], [-4.25, -7.35, 36.51], [-4.24, -4.91, 38.22], [-4.24, -2.45, 6.68], [-6.36, -3.67, 8.39], [-6.36, -1.22, 10.4], [-4.24, -2.45, 12.06], [-6.36, -3.67, 13.78], [-6.36, -1.22, 15.5], [-4.24, -2.45, 17.16], [-6.36, -3.67, 19.19], [-6.36, -1.22, 20.89], [-4.24, -2.45, 24.0], [-6.36, -3.67, 25.71], [-6.36, -1.22, 27.74], [-4.24, -2.45, 29.4], [-6.36, -3.67, 31.11], [-6.36, -1.22, 32.83], [-4.25, -2.46, 34.5], [-6.37, -3.66, 36.52], [-6.34, -1.24, 38.23], [-6.36, -6.12, 6.68], [0.01, -7.35, 8.39], [0.0, -4.9, 10.4], [-6.36, -6.12, 12.06], [0.0, -7.35, 13.78], [0.0, -4.9, 15.5], [-6.36, -6.12, 17.16], [0.0, -7.35, 19.19], [0.0, -4.9, 20.89], [-6.36, -6.12, 24.0], [0.0, -7.35, 25.71], [0.0, -4.9, 27.74], [-6.36, -6.12, 29.4], [0.0, -7.35, 31.11], [0.0, -4.9, 32.83], [-6.36, -6.14, 34.51], [-0.03, -7.33, 36.54], [-0.02, -4.89, 38.23], [0.0, -2.45, 6.68], [-2.12, -3.67, 8.39], [-2.12, -1.22, 10.4], [0.0, -2.45, 12.06], [-2.12, -3.67, 13.78], [-2.12, -1.22, 15.5], [0.0, -2.45, 17.16], [-2.12, -3.67, 19.19], [-2.12, -1.22, 20.89], [0.0, -2.45, 24.0], [-2.12, -3.67, 25.71], [-2.12, -1.22, 27.74], [0.0, -2.45, 29.4], [-2.12, -3.67, 31.11], [-2.12, -1.22, 32.83], [0.0, -2.47, 34.5], [-2.12, -3.65, 36.52], [-2.13, -1.22, 38.24], [0.0, -9.8, 6.68], [-2.12, -11.02, 8.39], [-2.12, -8.57, 10.4], [0.0, -9.8, 12.06], [-4.24, 0.0, 13.78], [-2.12, -8.57, 15.5], [0.0, -9.8, 17.16], [-4.24, 0.0, 19.19], [-2.12, -8.57, 20.89], [0.0, -9.8, 24.0], [-4.24, 0.0, 25.71], [-2.12, -8.57, 27.74], [0.0, -9.8, 29.4], [-4.24, 0.0, 31.11], [-2.12, -8.57, 32.83], [0.01, -9.81, 34.51], [-4.24, 0.01, 36.52], [-2.12, -8.59, 38.23], [-4.24, -9.8, 6.68], [-6.36, -11.02, 8.39], [-6.36, -8.57, 10.4], [-4.24, -9.8, 12.06], [0.0, 0.0, 13.78], [-6.36, -8.57, 15.5], [-4.24, -9.8, 17.16], [0.0, 0.0, 19.19], [-6.36, -8.57, 20.89], [-4.24, -9.8, 24.0], [0.0, 0.0, 25.71], [-6.36, -8.57, 27.74], [-4.24, -9.8, 29.4], [0.0, 0.0, 31.11], [-6.36, -8.57, 32.83], [-4.24, -9.81, 34.5], [2.1, -11.0, 36.53], [-6.36, -8.6, 38.24], [-1.79, -7.98, 58.11], [1.22, -7.84, 58.0], [-0.44, -6.76, 57.75], [1.01, -5.39, 57.86], [-3.11, -9.15, 57.5], [-0.49, -6.84, 55.97], [-3.03, -9.08, 55.71], [-0.41, -6.75, 54.18], [1.29, -7.77, 54.0], [-3.13, -9.18, 53.86], [-7.37, -5.29, 53.64], [-1.77, -7.93, 53.63], [-0.32, -6.64, 51.93], [-3.2, -9.25, 51.91], [-7.44, -5.38, 51.7], [-0.71, -9.52, 51.52], [-1.67, -7.79, 51.33], [0.95, -5.5, 49.88], [-1.56, -7.7, 49.54], [-7.43, -5.4, 48.09], [-3.08, -9.18, 47.9], [-1.66, -7.83, 47.72], [-0.6, -9.46, 47.51], [-0.3, -6.56, 47.5], [-7.33, -5.27, 45.81], [-1.73, -7.91, 45.78], [-0.66, -9.53, 45.55], [0.75, -8.19, 45.41], [-0.2, -6.45, 45.24], [-0.76, -9.65, 43.71], [-0.12, -6.35, 43.46], [-0.68, -9.56, 41.92], [-1.62, -7.81, 41.6], [-0.18, -6.45, 41.67], [0.81, -8.11, 41.43], [-2.0, -10.73, 41.3], [-4.44, -5.23, 58.11], [-1.43, -5.08, 58.0], [-3.09, -4.0, 57.75], [-1.64, -2.63, 57.86], [-5.77, -6.4, 57.5], [-3.15, -4.08, 55.97], [-5.68, -6.32, 55.71], [-3.07, -4.0, 54.18], [-1.36, -5.01, 54.0], [-5.78, -6.43, 53.86], [-1.53, -2.54, 53.64], [-4.42, -5.17, 53.63], [-2.97, -3.88, 51.93], [-5.85, -6.5, 51.91], [-1.6, -2.62, 51.7], [-3.36, -6.77, 51.52], [-4.32, -5.04, 51.33], [-1.7, -2.74, 49.88], [-4.21, -4.94, 49.54], [-1.6, -2.65, 48.09], [-5.74, -6.42, 47.9], [-4.31, -5.07, 47.72], [-3.25, -6.7, 47.51], [-2.95, -3.81, 47.5], [-1.5, -2.51, 45.8], [-4.39, -5.15, 45.78], [-3.32, -6.77, 45.56], [-1.9, -5.43, 45.42], [-2.85, -3.69, 45.24], [-3.41, -6.89, 43.72], [-2.76, -3.6, 43.46], [-3.33, -6.8, 41.94], [-4.27, -5.06, 41.63], [-2.83, -3.7, 41.67], [-1.83, -5.37, 41.42], [-4.65, -7.97, 41.32], [-7.1, -2.47, 58.11], [-4.08, -2.32, 58.0], [-5.74, -1.24, 57.75], [-2.17, -10.9, 57.86], [0.07, -3.64, 57.5], [-5.8, -1.33, 55.97], [0.15, -3.57, 55.71], [-5.72, -1.24, 54.18], [-4.02, -2.26, 54.0], [0.05, -3.67, 53.86], [-2.06, -10.8, 53.64], [-7.07, -2.42, 53.63], [-5.62, -1.13, 51.93], [-0.02, -3.74, 51.91], [-2.13, -10.89, 51.7], [-6.02, -4.01, 51.52], [-6.97, -2.28, 51.33], [-2.24, -11.01, 49.88], [-6.86, -2.19, 49.54], [-2.13, -10.92, 48.09], [0.1, -3.67, 47.9], [-6.97, -2.31, 47.72], [-5.9, -3.94, 47.51], [-5.6, -1.05, 47.5], [-2.03, -10.78, 45.8], [-7.04, -2.39, 45.78], [-5.97, -4.01, 45.56], [-4.55, -2.67, 45.42], [-5.5, -0.94, 45.23], [-6.08, -4.11, 43.72], [-5.42, -0.86, 43.45], [-5.98, -4.04, 41.94], [-6.93, -2.3, 41.58], [-5.48, -0.94, 41.64], [-4.48, -2.62, 41.41], [-7.29, -5.23, 41.34], [0.86, -10.74, 58.11], [-4.62, -10.59, 58.0], [-6.27, -9.51, 57.75], [-4.82, -8.14, 57.86], [-2.58, -0.89, 57.5], [-6.33, -9.6, 55.97], [-2.5, -0.81, 55.71], [-6.25, -9.51, 54.18], [-4.55, -10.53, 54.0], [-2.6, -0.92, 53.86], [-4.71, -8.05, 53.64], [0.89, -10.68, 53.63], [-6.15, -9.4, 51.93], [-2.67, -0.98, 51.91], [-4.79, -8.13, 51.7], [-0.18, -1.26, 51.52], [0.98, -10.55, 51.33], [-4.89, -8.25, 49.88], [1.09, -10.46, 49.54], [-4.78, -8.16, 48.09], [-2.55, -0.91, 47.9], [0.99, -10.58, 47.72], [-0.07, -1.19, 47.51], [-6.13, -9.32, 47.5], [-4.68, -8.03, 45.8], [0.92, -10.66, 45.78], [-0.13, -1.26, 45.55], [-5.08, -10.94, 45.41], [-6.04, -9.21, 45.23], [-0.24, -1.36, 43.71], [-5.96, -9.12, 43.45], [-0.15, -1.28, 41.92], [1.03, -10.57, 41.56], [-6.01, -9.2, 41.65], [-5.01, -10.88, 41.43], [-1.46, -2.48, 41.32]], "largest_force_eV_per_A": 0.045}, "run_times": ["structure search with the learned potential PET-MAD and D3 (252 atoms): 753 s on 16 vCPUs (AMD EPYC).", "r²SCAN+rVV10 potentials and edges of a bulk crystal in our DFT code, 2 runs (9 to 12 atoms): 6 to 9 s each on 16 vCPUs (AMD EPYC).", "HSE06 band edges of a bulk crystal in our DFT code, 2 runs (9 to 12 atoms): 10 to 17 s each on 16 vCPUs (AMD EPYC).", "r²SCAN+rVV10 relaxation of a slab in our DFT code, 3 runs (108 to 252 atoms): 65 to 1,074 s each on 16 vCPUs (AMD EPYC).", "r²SCAN+rVV10 single point of a slab in our DFT code, 3 runs (108 to 252 atoms): 73 to 778 s each on 16 vCPUs (AMD EPYC, Intel Xeon)."]}